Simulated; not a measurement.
{"material": "P-6m2 WN(0001) on Cmcm InPO₄(001)", "family": "metals on semiconductors and insulators", "design": {"substrate": "InPO4", "film": "WN", "fit": 1}, "method": "One abrupt interface between two stoichiometric slabs in vacuum, at 0 K, with the film strained to the substrate. Indices are on the axes of each space group's standard setting. Each crystal was relaxed beforehand in r²SCAN+rVV10 in VASP. The learned potential PET-MAD ranked its faces and endings, and with D3 chose the arrangement, and but for magnetic metals and some other magnets set the film's thinning and inner displacements and each slab's far face, which DFT holds as they are. r²SCAN+rVV10 in our DFT code (PAW, 480 eV, dipole correction) relaxed up to 6 Å on each side of the interface, and the same atoms of each slab alone, for up to three pairs of endings. The values are those of the pair with the highest work of separation less the cost of its two cuts, which is the potential's less what the bare slabs gain in DFT. Band edges are those of the unstrained bulk crystals in HSE06, plus any spin–orbit shift from r²SCAN in VASP, lined up by the atoms' potentials in each slab's middle, and followed to the interface along any field there.", "check_against_measurements": {"summary": "The barriers were compared with published measurements on 249 pairs, whatever face was measured and with a pair's two barriers related by its measured gap, and were 0.45 eV off for electrons and 0.53 for holes (root mean square), with the largest misses on wide gaps. Their differences between two substrates under one metal beat predicting none, though for electrons only narrowly without the gaps of over 5 eV, but those between two metals on one substrate didn't: they were 0.44 eV off against 0.38, though 70% of those measured at 0.2 eV or more had the right sign. The works were compared with those of 62 pairs, mostly from liquid drops on ceramics or glass and then raised by 28% (the median by which the solid metals' calculated surface energies exceed their liquids' measured surface tensions), and were 0.76 J/m² too high on average, most of all on nitrides, SiC and diamond, and their differences were worse than predicting none (1.04 against 0.54 J/m²). The dipole is unchecked. Where two metals' barriers were calculated to differ by 0.65 eV or more, the measured difference was typically a third of that, so a ranking of metals is the calculation's, and may not hold in real contacts. The 25 electron barriers that were calculated at 0.6 eV or less, with 1.5 eV or more for holes, were 0.5 eV too low on average. About a fifth of the library was added after this comparison: most of its magnets, ordered alloys and semimetals, every crystal of over 24 atoms, and those with Pr, Nd or a noble gas. Eleven electron barriers with those metals, seven of them Cr's, were then 0.77 eV off, or 0.43 without Cr on BN, which was 2.2 eV too low. Three more were stopped unfinished.", "properties": {"electron barrier": {"bar": "missed, with an error in a change of substrate of 0.63 eV, against a bar of 0.40 and 1.31 for predicting no change", "least_change_taken_as_resolved": "0.65 eV"}, "hole barrier": {"bar": "missed, with an error in a change of substrate of 0.80 eV, against a bar of 0.40 and 1.71 for predicting no change", "least_change_taken_as_resolved": "0.8 eV"}}, "failed": {"a barrier's change between two metals on one substrate": "an error of 0.44 eV, against a bar of 0.40 and 0.38 for predicting no change", "work of separation": "an error in a change of 1.04 J/m², against a bar of 0.45 and 0.54 for predicting no change"}}, "known_limit": "Against measurements of liquid metals on crystals with a gap, this method's works of separation did worse than predicting no change. They are those of ideal, clean faces, and can be many times the measured ones, above all on diamond, SiC and nitrides.", "warnings": ["Nothing tests how far the two crystals would react in time, or whether this interface could be grown. Other faces, endings or oxygen contents can give very different values."], "caution": "Some of these results are doubtful; see the notes after them.", "substrate": {"formula": "InPO4", "space_group": "Cmcm", "lattice_lengths_A": [5.329, 7.944, 6.783], "face": "(001)", "cells_in_the_ending": 2, "outer_planes_before_relaxing": "In, O₂ at 0.4 Å, P₂O₄ at 1.7 Å, O₂ at 3.0 Å", "on_the_relaxed_bare_face": "each element's outermost atom lies at a depth of 0.0 Å for O, 0.2 Å for In and 1.4 Å for P", "hse06_gap_eV": 4.53, "r2scan_rvv10_gap_without_spin_orbit_coupling_eV": 3.34, "spin_orbit_coupling_included": true, "bare_ionisation_energy_eV": 6.97, "bare_electron_affinity_eV": 2.44}, "film": {"formula": "WN", "space_group": "P-6m2", "lattice_lengths_A": [2.845, 2.845, 2.888], "face": "(0001)", "cells_in_the_ending": 1, "outer_planes_before_relaxing": "W, N at 1.4 Å, W at 2.9 Å", "on_the_relaxed_bare_face": "each element's outermost atom lies at a depth of 0.0 Å for W and 1.5 Å for N", "note": "The lattice lengths are the unstrained crystal's, and the bare levels the strained film's.", "bare_work_function_eV": 5.46}, "fit": "13 cells of WN(0001) on 4 of InPO₄(001), with [10-10] along [1-10], in 84.7 Å² and 248 atoms; the film is strained by −2.9% and −4.3% in the plane and +2.7% along its normal", "values": {"electron_barrier_eV": 1.49, "hole_barrier_eV": 3.04, "work_of_separation_J_per_m2": 2.9, "shortest_distance_across_A": 1.85, "interface_dipole_eV": 1.53}, "standard_errors": {}, "definitions": {"electron_barrier_eV": "The substrate's conduction edge less the Fermi level.", "hole_barrier_eV": "The Fermi level less the substrate's valence edge.", "work_of_separation_J_per_m2": "The energy to part the interface into two relaxed slabs, with the film still strained.", "shortest_distance_across_A": "The shortest distance between an atom of the substrate and one of the film.", "interface_dipole_eV": "How far joining raises the film's levels against the substrate's, from where a common vacuum level puts them."}, "search": ["the learned potential PET-MAD, with D3's dispersion, relaxed 32 placings of 2 pairs of endings, and has a work of separation of 2.85 J/m² for this one", "InPO₄(001) is made neutral by a partly filled outer plane, and ends, before relaxing and in 2 cells of its face, in In, O₂ at 0.4 Å, P₂O₄ at 1.7 Å, O₂ at 3.0 Å", "WN ends, before relaxing and in one cell of its face, in W, N at 1.4 Å, W at 2.9 Å"], "other_endings": [], "bonding": "shortest distance across 1.85 Å (W–O, the film's atom first); contacts within 1.17 times their covalent radii and 0.7 Å of both atoms' shortest: W–O 4.7 per nm² at 1.85–1.92 Å, W–In 4.7 per nm² at 2.61–2.99 Å", "structure": {"cell_A": [[4.783, 0.0, 0.0], [2.309, 17.703, 0.0], [0.0, 0.0, 46.08]], "symbols": "In O O P O O P O O O O In In O O P O O P O O O O In In O O P O O P O O O O In In O O P O O P O O O O In In O O P O O P O O O O In In O O P O O P O O O O In In O O P O O P O O O O In In O O P O O P O O O O In In O O P O O P O O O O In In O O P O O P O O O O In In O O P O O P O O O O In In O O P O O P O O O O In N W N W N W N W N W N W N W N W N W N W N W N W N W N W N W N W N W N W N W N W N W N W N W N W N W N W N W N W N W N W N W N W N W N W N W N W N W N W N W N W N W N W N W N W N W N W N W N W N W N W N W N W", "substrate_atoms": 144, "positions_from_the_learned_potential_A": [[6.78, 17.35, 6.95], [1.16, 6.48, 6.74], [3.01, 1.02, 6.71], [5.34, 6.06, 8.17], [4.91, 7.51, 8.67], [4.14, 5.18, 8.04], [2.37, 1.52, 8.07], [2.11, 3.0, 8.07], [1.01, 0.69, 8.15], [1.56, 5.6, 9.19], [3.21, 1.17, 9.29], [7.04, 17.69, 10.07], [3.0, 4.24, 9.64], [2.84, 7.79, 10.37], [4.69, 3.3, 10.31], [3.48, 7.24, 11.63], [3.5, 5.69, 11.56], [4.96, 7.78, 11.68], [0.55, 2.88, 11.62], [0.56, 1.3, 11.63], [2.01, 3.41, 11.57], [2.85, 7.71, 12.92], [4.66, 3.29, 12.92], [0.0, 0.0, 13.32], [2.97, 4.43, 13.32], [1.27, 5.56, 13.73], [3.09, 1.14, 13.73], [5.4, 6.0, 15.02], [5.36, 7.56, 15.02], [3.94, 5.45, 15.02], [2.43, 1.58, 15.02], [2.39, 3.14, 15.02], [0.97, 1.02, 15.02], [1.27, 5.56, 16.31], [3.09, 1.14, 16.31], [0.0, 0.0, 16.71], [2.97, 4.43, 16.71], [2.85, 7.71, 17.12], [4.66, 3.29, 17.12], [3.5, 7.28, 18.41], [3.55, 5.71, 18.41], [4.97, 7.83, 18.41], [0.53, 2.85, 18.41], [0.58, 1.29, 18.41], [2.0, 3.4, 18.41], [2.85, 7.71, 19.7], [4.66, 3.29, 19.7], [0.0, 0.0, 20.1], [2.97, 4.43, 20.1], [1.27, 5.56, 20.51], [3.09, 1.14, 20.51], [5.38, 6.01, 21.78], [5.37, 7.57, 21.81], [3.91, 5.46, 21.82], [2.43, 1.57, 21.8], [2.39, 3.14, 21.83], [0.97, 1.02, 21.81], [1.22, 5.57, 23.1], [3.09, 1.12, 23.09], [4.78, 0.02, 23.55], [2.86, 4.47, 23.53], [3.07, 7.78, 23.97], [4.44, 3.31, 24.02], [3.83, 7.24, 25.14], [3.42, 5.74, 25.35], [5.32, 7.42, 25.01], [0.46, 2.79, 25.17], [0.84, 1.35, 24.99], [1.69, 3.71, 25.38], [3.47, 7.96, 26.53], [4.33, 2.89, 26.49], [2.19, 5.11, 27.05], [5.62, 8.49, 6.95], [2.31, 15.33, 6.74], [4.16, 9.88, 6.71], [6.49, 14.92, 8.17], [6.07, 16.37, 8.67], [5.29, 14.03, 8.04], [3.52, 10.37, 8.07], [3.27, 11.85, 8.07], [2.17, 9.55, 8.15], [2.72, 14.45, 9.19], [4.36, 10.02, 9.29], [5.89, 8.84, 10.07], [4.15, 13.09, 9.64], [4.0, 16.64, 10.37], [5.84, 12.15, 10.31], [4.64, 16.09, 11.63], [4.66, 14.54, 11.56], [6.12, 16.63, 11.68], [1.7, 11.73, 11.62], [1.72, 10.16, 11.63], [3.16, 12.26, 11.57], [4.0, 16.57, 12.92], [5.82, 12.14, 12.92], [1.15, 8.85, 13.32], [4.12, 13.28, 13.32], [2.43, 14.41, 13.73], [4.24, 9.99, 13.73], [6.56, 14.85, 15.02], [6.51, 16.42, 15.02], [5.09, 14.3, 15.02], [3.59, 10.43, 15.02], [3.54, 11.99, 15.02], [2.12, 9.88, 15.02], [2.43, 14.41, 16.31], [4.24, 9.99, 16.31], [1.15, 8.85, 16.71], [4.12, 13.28, 16.71], [4.0, 16.57, 17.12], [5.82, 12.14, 17.12], [4.66, 16.13, 18.41], [4.7, 14.56, 18.41], [6.12, 16.68, 18.41], [1.69, 11.7, 18.41], [1.73, 10.14, 18.41], [3.15, 12.25, 18.41], [4.0, 16.57, 19.7], [5.82, 12.14, 19.7], [1.15, 8.85, 20.1], [4.12, 13.28, 20.1], [2.43, 14.41, 20.51], [4.24, 9.99, 20.51], [6.56, 14.87, 21.79], [6.53, 16.42, 21.82], [5.09, 14.32, 21.79], [3.63, 10.4, 21.83], [3.55, 11.98, 21.82], [2.18, 9.83, 21.85], [2.4, 14.39, 23.09], [4.36, 9.99, 23.09], [1.25, 8.78, 23.53], [4.13, 13.3, 23.43], [3.97, 16.51, 23.88], [5.78, 12.19, 23.98], [4.74, 16.1, 25.1], [4.67, 14.53, 25.2], [6.15, 16.6, 25.13], [1.79, 11.59, 25.09], [1.92, 10.1, 25.04], [3.17, 12.32, 25.18], [3.98, 16.54, 26.45], [5.92, 11.98, 26.5], [3.79, 13.5, 26.86], [5.35, 13.53, 39.37], [3.77, 13.53, 38.19], [5.36, 13.53, 36.67], [3.77, 13.53, 35.26], [5.36, 13.53, 33.79], [3.77, 13.53, 32.36], [5.33, 13.56, 30.98], [3.75, 13.58, 29.48], [2.95, 14.89, 39.37], [6.15, 14.89, 38.19], [2.96, 14.89, 36.67], [6.16, 14.9, 35.26], [2.96, 14.9, 33.79], [6.16, 14.9, 32.34], [2.95, 14.88, 30.98], [6.14, 14.91, 29.48], [2.94, 17.61, 39.37], [6.14, 17.62, 38.19], [2.95, 17.62, 36.67], [6.14, 17.62, 35.26], [2.96, 17.62, 33.79], [6.16, 17.62, 32.32], [2.98, 17.61, 30.96], [6.17, 17.57, 29.45], [5.34, 16.25, 39.37], [3.75, 16.25, 38.19], [5.35, 16.25, 36.67], [3.76, 16.26, 35.26], [5.36, 16.26, 33.79], [3.77, 16.26, 32.28], [5.37, 16.25, 30.97], [3.77, 16.51, 28.29], [0.62, 2.63, 39.37], [3.82, 2.64, 38.19], [0.63, 2.64, 36.67], [3.82, 2.64, 35.26], [0.63, 2.64, 33.8], [3.83, 2.64, 32.28], [0.66, 2.64, 30.99], [4.05, 2.75, 28.33], [3.01, 1.27, 39.37], [1.43, 1.27, 38.19], [3.03, 1.28, 36.67], [1.44, 1.28, 35.26], [3.04, 1.28, 33.79], [1.46, 1.28, 32.33], [3.04, 1.26, 30.96], [1.52, 1.19, 29.44], [5.39, 5.36, 39.37], [3.8, 5.36, 38.19], [5.4, 5.36, 36.67], [3.81, 5.36, 35.26], [5.4, 5.36, 33.79], [3.79, 5.36, 32.33], [5.38, 5.35, 30.9], [3.83, 5.36, 29.44], [3.0, 3.99, 39.37], [1.42, 4.0, 38.19], [3.01, 4.0, 36.67], [1.43, 4.0, 35.26], [3.02, 4.0, 33.8], [1.44, 4.0, 32.34], [3.01, 4.0, 30.98], [1.39, 3.89, 29.44], [5.37, 8.08, 39.37], [3.79, 8.08, 38.19], [5.38, 8.08, 36.67], [3.8, 8.09, 35.26], [5.38, 8.08, 33.79], [3.79, 8.08, 32.26], [5.39, 8.07, 30.96], [3.64, 8.07, 28.35], [2.99, 6.72, 39.37], [1.41, 6.72, 38.19], [3.0, 6.72, 36.67], [1.41, 6.73, 35.26], [3.0, 6.72, 33.79], [1.41, 6.72, 32.33], [2.98, 6.71, 30.96], [1.37, 6.8, 29.41], [5.36, 10.8, 39.37], [3.78, 10.81, 38.19], [5.37, 10.81, 36.67], [3.78, 10.81, 35.26], [5.37, 10.81, 33.79], [3.78, 10.81, 32.32], [5.36, 10.81, 30.95], [3.72, 10.82, 29.43], [2.98, 9.44, 39.37], [1.39, 9.45, 38.19], [2.99, 9.45, 36.67], [1.4, 9.45, 35.26], [2.98, 9.45, 33.79], [1.39, 9.45, 32.32], [2.98, 9.45, 30.95], [1.36, 9.46, 29.42], [2.96, 12.17, 39.37], [6.16, 12.17, 38.19], [2.97, 12.17, 36.67], [6.17, 12.17, 35.26], [2.97, 12.16, 33.8], [6.16, 12.17, 32.27], [2.98, 12.18, 30.97], [6.04, 11.88, 28.4]], "relaxed_positions_A": [[6.78, 17.35, 6.95], [1.16, 6.48, 6.74], [3.01, 1.02, 6.71], [5.34, 6.06, 8.17], [4.91, 7.51, 8.67], [4.14, 5.18, 8.04], [2.37, 1.52, 8.07], [2.11, 3.0, 8.07], [1.01, 0.69, 8.15], [1.56, 5.6, 9.19], [3.21, 1.17, 9.29], [7.04, 17.69, 10.07], [3.0, 4.24, 9.64], [2.84, 7.79, 10.37], [4.69, 3.3, 10.31], [3.48, 7.24, 11.63], [3.5, 5.69, 11.56], [4.96, 7.78, 11.68], [0.55, 2.88, 11.62], [0.56, 1.3, 11.63], [2.01, 3.41, 11.57], [2.85, 7.71, 12.92], [4.66, 3.29, 12.92], [0.0, 0.0, 13.32], [2.97, 4.43, 13.32], [1.27, 5.56, 13.73], [3.09, 1.14, 13.73], [5.4, 6.0, 15.02], [5.36, 7.56, 15.02], [3.94, 5.45, 15.02], [2.43, 1.58, 15.02], [2.39, 3.14, 15.02], [0.97, 1.02, 15.02], [1.27, 5.56, 16.31], [3.09, 1.14, 16.31], [0.0, 0.0, 16.71], [2.97, 4.43, 16.71], [2.85, 7.71, 17.12], [4.66, 3.29, 17.12], [3.5, 7.28, 18.41], [3.55, 5.71, 18.41], [4.97, 7.83, 18.41], [0.53, 2.85, 18.41], [0.58, 1.29, 18.41], [2.0, 3.4, 18.41], [2.85, 7.71, 19.7], [4.66, 3.29, 19.7], [0.0, 0.0, 20.1], [2.97, 4.43, 20.1], [1.27, 5.56, 20.51], [3.09, 1.14, 20.51], [5.37, 6.01, 21.78], [5.37, 7.57, 21.79], [3.9, 5.47, 21.8], [2.43, 1.57, 21.8], [2.38, 3.15, 21.83], [0.96, 1.03, 21.8], [1.22, 5.57, 23.09], [3.09, 1.12, 23.09], [4.79, 0.03, 23.55], [2.86, 4.49, 23.56], [3.06, 7.78, 23.94], [4.45, 3.32, 23.95], [3.79, 7.25, 25.13], [3.36, 5.77, 25.38], [5.29, 7.39, 24.99], [0.45, 2.81, 25.13], [0.88, 1.39, 24.94], [1.64, 3.78, 25.37], [3.43, 8.04, 26.47], [4.29, 2.87, 26.41], [1.93, 5.26, 27.02], [5.62, 8.49, 6.95], [2.31, 15.33, 6.74], [4.16, 9.88, 6.71], [6.49, 14.92, 8.17], [6.07, 16.37, 8.67], [5.29, 14.03, 8.04], [3.52, 10.37, 8.07], [3.27, 11.85, 8.07], [2.17, 9.55, 8.15], [2.72, 14.45, 9.19], [4.36, 10.02, 9.29], [5.89, 8.84, 10.07], [4.15, 13.09, 9.64], [4.0, 16.64, 10.37], [5.84, 12.15, 10.31], [4.64, 16.09, 11.63], [4.66, 14.54, 11.56], [6.12, 16.63, 11.68], [1.7, 11.73, 11.62], [1.72, 10.16, 11.63], [3.16, 12.26, 11.57], [4.0, 16.57, 12.92], [5.82, 12.14, 12.92], [1.15, 8.85, 13.32], [4.12, 13.28, 13.32], [2.43, 14.41, 13.73], [4.24, 9.99, 13.73], [6.56, 14.85, 15.02], [6.51, 16.42, 15.02], [5.09, 14.3, 15.02], [3.59, 10.43, 15.02], [3.54, 11.99, 15.02], [2.12, 9.88, 15.02], [2.43, 14.41, 16.31], [4.24, 9.99, 16.31], [1.15, 8.85, 16.71], [4.12, 13.28, 16.71], [4.0, 16.57, 17.12], [5.82, 12.14, 17.12], [4.66, 16.13, 18.41], [4.7, 14.56, 18.41], [6.12, 16.68, 18.41], [1.69, 11.7, 18.41], [1.73, 10.14, 18.41], [3.15, 12.25, 18.41], [4.0, 16.57, 19.7], [5.82, 12.14, 19.7], [1.15, 8.85, 20.1], [4.12, 13.28, 20.1], [2.43, 14.41, 20.51], [4.24, 9.99, 20.51], [6.56, 14.87, 21.79], [6.52, 16.43, 21.81], [5.08, 14.33, 21.77], [3.63, 10.4, 21.82], [3.54, 11.98, 21.81], [2.17, 9.83, 21.84], [2.39, 14.39, 23.09], [4.34, 10.0, 23.09], [1.24, 8.78, 23.54], [4.13, 13.3, 23.42], [3.97, 16.51, 23.84], [5.79, 12.18, 23.93], [4.72, 16.11, 25.08], [4.69, 14.54, 25.16], [6.13, 16.64, 25.13], [1.77, 11.59, 25.07], [1.86, 10.1, 25.07], [3.17, 12.28, 25.13], [3.94, 16.55, 26.39], [5.88, 12.03, 26.45], [3.83, 13.44, 26.81], [5.32, 13.53, 39.37], [3.74, 13.53, 38.19], [5.33, 13.53, 36.67], [3.74, 13.53, 35.26], [5.33, 13.53, 33.78], [3.74, 13.53, 32.35], [5.3, 13.56, 30.99], [3.63, 13.65, 29.41], [2.92, 14.89, 39.37], [6.12, 14.89, 38.19], [2.93, 14.89, 36.67], [6.13, 14.9, 35.26], [2.93, 14.89, 33.77], [6.13, 14.88, 32.35], [2.93, 14.88, 30.99], [6.08, 14.88, 29.5], [2.91, 17.61, 39.37], [6.11, 17.62, 38.19], [2.92, 17.62, 36.67], [6.12, 17.62, 35.26], [2.92, 17.62, 33.77], [6.12, 17.63, 32.34], [2.94, 17.61, 30.98], [6.11, 17.49, 29.45], [5.31, 16.25, 39.37], [3.72, 16.25, 38.19], [5.32, 16.25, 36.67], [3.73, 16.26, 35.26], [5.32, 16.26, 33.78], [3.73, 16.26, 32.29], [5.34, 16.25, 31.01], [3.69, 16.51, 28.23], [0.59, 2.63, 39.37], [3.79, 2.64, 38.19], [0.6, 2.64, 36.67], [3.79, 2.64, 35.26], [0.6, 2.64, 33.77], [3.78, 2.64, 32.26], [0.61, 2.65, 31.0], [4.13, 2.73, 28.25], [2.98, 1.27, 39.37], [1.4, 1.27, 38.19], [3.0, 1.28, 36.67], [1.41, 1.28, 35.26], [2.99, 1.28, 33.76], [1.41, 1.28, 32.33], [3.0, 1.25, 30.97], [1.46, 1.1, 29.4], [5.36, 5.36, 39.37], [3.77, 5.36, 38.19], [5.37, 5.36, 36.67], [3.78, 5.36, 35.26], [5.36, 5.36, 33.76], [3.77, 5.36, 32.32], [5.35, 5.34, 30.84], [3.77, 5.38, 29.38], [2.97, 4.0, 39.37], [1.39, 4.0, 38.19], [2.98, 4.0, 36.67], [1.4, 4.0, 35.26], [2.98, 4.0, 33.79], [1.4, 4.01, 32.33], [2.98, 4.01, 30.97], [1.31, 3.86, 29.42], [5.34, 8.08, 39.37], [3.76, 8.08, 38.19], [5.36, 8.08, 36.67], [3.77, 8.09, 35.26], [5.35, 8.08, 33.77], [3.75, 8.07, 32.26], [5.36, 8.06, 30.98], [3.68, 8.11, 28.3], [2.96, 6.72, 39.37], [1.38, 6.72, 38.19], [2.97, 6.72, 36.67], [1.38, 6.73, 35.26], [2.96, 6.72, 33.78], [1.38, 6.71, 32.32], [2.95, 6.69, 30.95], [1.3, 6.81, 29.41], [5.33, 10.8, 39.37], [3.75, 10.81, 38.19], [5.34, 10.81, 36.67], [3.76, 10.81, 35.26], [5.33, 10.8, 33.76], [3.75, 10.8, 32.32], [5.35, 10.82, 30.96], [3.8, 10.86, 29.44], [2.95, 9.44, 39.37], [1.36, 9.45, 38.19], [2.96, 9.45, 36.67], [1.37, 9.45, 35.26], [2.95, 9.44, 33.76], [1.36, 9.44, 32.33], [2.95, 9.44, 30.96], [1.42, 9.47, 29.44], [2.93, 12.17, 39.37], [6.13, 12.17, 38.19], [2.94, 12.17, 36.67], [6.14, 12.17, 35.26], [2.94, 12.16, 33.77], [6.14, 12.17, 32.27], [2.96, 12.19, 30.97], [6.0, 11.86, 28.36]], "largest_force_eV_per_A": 0.046}, "notes_on_the_results": {"warnings": ["InPO₄'s bare levels, and so the dipole, are those of its partly filled plane, and may be far from a real surface's. So may the line-up, where the crystals hardly bond.", "The joined cell has rearranged, moving an atom of In in InPO₄ by 1.3 Å, and another search could end elsewhere.", "The crystals have begun to react or mix, and the values include that. These atoms have lost at least half of their shortest bonds to their own crystal, and are bonded to the other: 4 W of WN (from N to O)."]}, "run_times": ["structure search with the learned potential PET-MAD and D3 (248 atoms): 649 s on 16 vCPUs (Intel Xeon).", "r²SCAN+rVV10 potentials and edges of a bulk crystal in our DFT code (12 atoms): 8 s on 16 vCPUs (AMD EPYC).", "HSE06 band edges of a bulk crystal in our DFT code (12 atoms): 18 s on 16 vCPUs (AMD EPYC).", "r²SCAN+rVV10 relaxation of a slab in our DFT code, 3 runs (104 to 248 atoms): 189 to 2,515 s each on 16 vCPUs (AMD EPYC).", "r²SCAN+rVV10 single point of a slab in our DFT code (248 atoms): 326 s on 60 vCPUs (Intel Xeon).", "r²SCAN+rVV10 single point of a slab in our DFT code, 2 runs (104 to 144 atoms): 116 to 135 s each on 16 vCPUs (AMD EPYC, Intel Xeon)."]}